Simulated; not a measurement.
{"series": "Adsorption of light diatomic gases on fluorinated rutile TiO₂(110), with 5.2 terminal F and 5.2 bridging F per nm²", "what_changes": "the molecule", "about": "These values are gathered from the members' own records, and the series may have further members that aren't given here. A pair of members is compared in the methods that have both. The methods disagree on it if two put it in opposite orders, each by more than any stated margin, and it's otherwise too close to tell if one is within that margin. Signs are counted likewise. A percentage is null where the mean size is within the margin. Agreement between methods doesn't show that they're right.", "quantities": [{"quantity": "adsorption energy, in eV", "methods_and_checks": ["Plane-wave PAW DFT, with one adsorbate in a periodic slab's cell. A learned potential proposed the poses, r²SCAN+rVV10 relaxed the best, and the other functionals took its lowest structure, which they relaxed again on metals and left as it was elsewhere, so another form may be lower in them. Each value is for the lowest structure found in which the adsorbate stays whole, counted from the clean slab and the free adsorbate, and is negative for binding. A member that reacted in every start, or in effect in its lowest structure, is missing. Reactions weren't searched for and no barrier was calculated, so a member with no remark on a lower product may be only metastable too. Members can also differ in their cell, as each one's coverage shows, and unlike surfaces in their slab's thickness and in how fully they're ended."], "members": [{"member": "H2", "note": "0.9 per nm²; no bond to the surface; counted from a metastable form of the clean slab; its class is unchecked against measurements", "r²SCAN+rVV10": -0.06, "rev-vdW-DF2": -0.05, "RPBE-D3": -0.08, "HSE06-D3": -0.08, "ωB97M-V": -0.07}, {"member": "N2", "note": "0.9 per nm²; no bond to the surface; counted from a metastable form of the clean slab; its class is unchecked against measurements", "r²SCAN+rVV10": -0.12, "rev-vdW-DF2": -0.09, "RPBE-D3": -0.12, "HSE06-D3": -0.14, "ωB97M-V": -0.13}, {"member": "CO", "note": "0.9 per nm²; no bond to the surface; counted from a metastable form of the clean slab; its class is unchecked against measurements", "r²SCAN+rVV10": -0.14, "rev-vdW-DF2": -0.11, "RPBE-D3": -0.13, "HSE06-D3": -0.18, "ωB97M-V": -0.15}, {"member": "NO", "note": "0.9 per nm²; no bond to the surface; counted from a metastable form of the clean slab; its class is unchecked against measurements; its own record has a doubt", "r²SCAN+rVV10": -0.46, "rev-vdW-DF2": -0.52, "RPBE-D3": -0.45, "HSE06-D3": -0.15}, {"member": "O2", "note": "0.9 per nm²; no bond to the surface; counted from a metastable form of the clean slab; its class is unchecked against measurements", "r²SCAN+rVV10": -0.13, "rev-vdW-DF2": -0.08, "RPBE-D3": -0.08, "HSE06-D3": -0.1, "ωB97M-V": -0.11}], "agreement": {"margin": 0.05, "all methods": {"on_each_member's_sign": {"agree": 4, "disagree": 0, "too_close_to_tell": 1}, "on_each_pair's_order": {"agree": 1, "disagree": 0, "too_close_to_tell": 9}}, "rev-vdW-DF2 against r²SCAN+rVV10": {"on_each_member's_sign": {"agree": 4, "disagree": 0, "too_close_to_tell": 1}, "on_each_pair's_order": {"agree": 5, "disagree": 0, "too_close_to_tell": 5}, "mean_difference": 0.012, "mean_absolute_difference_as_percent_of_the_mean_size": 19.8, "mean_absolute_difference_in_changes_between_members_as_percent_of_their_mean_size": 29.3}, "RPBE-D3 against r²SCAN+rVV10": {"on_each_member's_sign": {"agree": 5, "disagree": 0}, "on_each_pair's_order": {"agree": 4, "disagree": 0, "too_close_to_tell": 6}, "mean_difference": 0.01, "mean_absolute_difference_as_percent_of_the_mean_size": 9.9, "mean_absolute_difference_in_changes_between_members_as_percent_of_their_mean_size": 18.3}, "HSE06-D3 against r²SCAN+rVV10": {"on_each_member's_sign": {"agree": 5, "disagree": 0}, "on_each_pair's_order": {"agree": 3, "disagree": 0, "too_close_to_tell": 7}, "mean_difference": 0.052, "mean_absolute_difference_as_percent_of_the_mean_size": 46.2, "mean_absolute_difference_in_changes_between_members_as_percent_of_their_mean_size": 91.5}, "ωB97M-V against r²SCAN+rVV10": {"on_each_member's_sign": {"agree": 4, "disagree": 0}, "on_each_pair's_order": {"agree": 2, "disagree": 0, "too_close_to_tell": 4}, "mean_difference": -0.0025, "mean_absolute_difference_as_percent_of_the_mean_size": 11.1, "mean_absolute_difference_in_changes_between_members_as_percent_of_their_mean_size": null}}}]}